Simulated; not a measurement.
{"material": "Pnma SrH₂(011) on F-43m ZnTe(110)", "family": "junctions of semiconductors and insulators", "design": {"substrate": "ZnTe", "film": "SrH2", "fit": 1}, "method": "One abrupt interface between two stoichiometric slabs in vacuum, at 0 K, with the film strained to the substrate. Indices are on the axes of each space group's standard setting. Each crystal was relaxed beforehand in r²SCAN+rVV10 in VASP. The learned potential PET-MAD ranked its faces and endings, and with D3 chose the arrangement, and but for magnetic metals and some other magnets set the film's thinning and inner displacements and each slab's far face, which DFT holds as they are. r²SCAN+rVV10 in our DFT code (PAW, 480 eV, dipole correction) relaxed up to 6 Å on each side of the interface, and the same atoms of each slab alone, for up to three pairs of endings. The values are those of the pair with the highest work of separation less the cost of its two cuts, which is the potential's less what the bare slabs gain in DFT. Band edges are those of the unstrained bulk crystals in HSE06, plus any spin–orbit shift from r²SCAN in VASP, lined up by the atoms' potentials in each slab's middle, and followed to the interface along any field there.", "check_against_measurements": {"summary": "The valence offsets were compared with published measurements on 103 pairs, whatever face was measured, and the conduction offsets on 40, many of them derived from measured gaps. They were 0.91 and 0.93 eV off (root mean square). Half of the valence offsets were within 0.38 eV, but 19 missed by over 1 eV, and the worst by 3.9 eV. Sorted afterwards, those with a face that is said to be made neutral by a partly filled plane, or with a warning of a field, did no better than predicting no change, and those with a gap of over 6 eV were about 1.2 eV off. The work and the dipole are unchecked. About a fifth of the library was added after this comparison: most of its magnets, ordered alloys and semimetals, every crystal of over 24 atoms, and those with Pr, Nd or a noble gas.", "properties": {"valence offset": {"bar": "missed, with a mean error in a change of 0.92 eV, against a bar of 0.35 and 1.76 for predicting no change", "least_change_taken_as_resolved": "0.95 eV"}, "conduction offset": {"bar": "missed, with a mean error in a change of 0.70 eV, against a bar of 0.35 and 1.42 for predicting no change", "least_change_taken_as_resolved": "0.95 eV"}}}, "known_limit": "Our DFT code often warns that a k-mesh, which is shifted off Γ, lacks the crystal's symmetry. For 107 bulk crystals with that warning, the HSE06 gaps were within 0.1 eV of VASP's. Its effect on the slabs is untested.", "warnings": ["Nothing tests whether the two crystals would react, or whether this interface could be grown. Other faces, endings or oxygen contents can give very different values."], "caution": "Some of these results are doubtful; see the notes after them.", "substrate": {"formula": "ZnTe", "space_group": "F-43m", "lattice_lengths_A": [6.085, 6.085, 6.085], "face": "(110)", "cells_in_the_ending": 1, "outer_planes_before_relaxing": "ZnTe, ZnTe at 2.2 Å", "hse06_gap_eV": 2.03, "r2scan_rvv10_gap_without_spin_orbit_coupling_eV": 1.83, "spin_orbit_coupling_included": true, "bare_ionisation_energy_eV": 5.37, "bare_electron_affinity_eV": 3.34}, "film": {"formula": "SrH2", "space_group": "Pnma", "lattice_lengths_A": [6.319, 3.831, 7.287], "face": "(011)", "cells_in_the_ending": 1, "outer_planes_before_relaxing": "H₂, Sr₂H₂ at 0.9 Å, Sr₂H₂ at 2.0 Å, H₂ at 2.9 Å", "note": "The lattice lengths are the unstrained crystal's, and the bare levels the strained film's.", "hse06_gap_eV": 4.21, "r2scan_rvv10_gap_without_spin_orbit_coupling_eV": 3.66, "spin_orbit_coupling_included": true, "bare_ionisation_energy_eV": 5.68, "bare_electron_affinity_eV": 1.47}, "fit": "1 cell of SrH₂(011) on 2 of ZnTe(110), with [100] along [001], in 52.4 Å² and 108 atoms; the film is strained by +4.5% and −3.7% in the plane and −0.4% along its normal", "values": {"valence_offset_eV": -1.24, "conduction_offset_eV": 0.93, "work_of_separation_J_per_m2": 0.85, "shortest_distance_across_A": 1.64, "interface_dipole_eV": -0.93, "alignment": "straddling (type I), with the lower conduction edge in ZnTe and the higher valence edge in ZnTe"}, "standard_errors": {}, "definitions": {"valence_offset_eV": "The film's valence edge less the substrate's.", "conduction_offset_eV": "The film's conduction edge less the substrate's.", "work_of_separation_J_per_m2": "The energy to part the interface into two relaxed slabs, with the film still strained.", "shortest_distance_across_A": "The shortest distance between an atom of the substrate and one of the film.", "interface_dipole_eV": "How far joining raises the film's levels against the substrate's, from where a common vacuum level puts them."}, "search": ["the learned potential PET-MAD, with D3's dispersion, relaxed 32 placings, and has a work of separation of 0.94 J/m² for this one", "ZnTe ends, before relaxing and in one cell of its face, in ZnTe, ZnTe at 2.2 Å", "SrH₂ ends, before relaxing and in one cell of its face, in H₂, Sr₂H₂ at 0.9 Å, Sr₂H₂ at 2.0 Å, H₂ at 2.9 Å"], "other_endings": [], "bonding": "shortest distance across 1.64 Å (H–Zn, the film's atom first); contacts within 1.17 times their covalent radii and 0.7 Å of both atoms' shortest: H–Zn 3.8 per nm² at 1.64–1.65 Å, Sr–Te 11.5 per nm² at 3.40–3.50 Å", "structure": {"cell_A": [[0.0, 6.085, 0.0], [-8.606, 0.0, 0.0], [0.0, 0.0, 51.2]], "symbols": "Zn Te Zn Te Zn Te Zn Te Zn Te Zn Te Zn Te Zn Te Zn Te Zn Te Zn Te Zn Te Zn Te Zn Te Zn Te Zn Te Zn Te Zn Te H H H H Sr Sr Sr Sr H H H H H H H H Sr Sr Sr Sr H H H H H H H H Sr Sr Sr Sr H H H H H H H H Sr Sr Sr Sr H H H H H H H H Sr Sr Sr Sr H H H H H H H H Sr Sr Sr Sr H H H H", "substrate_atoms": 36, "positions_from_the_learned_potential_A": [[-4.31, 5.62, 7.37], [-2.15, 4.4, 6.64], [-2.15, 3.06, 8.9], [-4.31, 1.53, 9.0], [-4.3, 6.07, 11.15], [-2.15, 4.55, 11.11], [-2.15, 3.04, 13.27], [-4.3, 1.52, 13.27], [-4.3, 0.0, 15.43], [-2.15, 4.56, 15.43], [-2.15, 3.04, 17.58], [-4.3, 1.52, 17.58], [-4.3, 0.01, 19.74], [-2.15, 4.58, 19.69], [-2.15, 3.03, 21.78], [-4.3, 1.54, 21.91], [-4.31, 0.03, 24.05], [-2.16, 4.58, 23.88], [-0.01, 5.62, 7.37], [-6.46, 4.4, 6.64], [-6.46, 3.06, 8.9], [-0.0, 1.53, 9.0], [-8.61, 6.07, 11.15], [-6.45, 4.55, 11.11], [-6.45, 3.04, 13.27], [0.0, 1.52, 13.27], [0.0, 0.0, 15.43], [-6.45, 4.56, 15.43], [-6.45, 3.04, 17.58], [0.0, 1.52, 17.58], [-0.0, 0.02, 19.74], [-6.46, 4.58, 19.7], [-6.45, 3.02, 21.78], [-8.6, 1.54, 21.93], [-8.6, 6.07, 24.05], [-6.44, 4.57, 23.88], [-1.1, 1.16, 44.55], [-5.41, 5.24, 44.56], [-7.29, 2.69, 43.99], [-2.99, 3.71, 43.99], [-3.14, 0.05, 43.78], [-7.45, 0.26, 43.78], [-0.88, 3.08, 42.95], [-5.18, 3.32, 42.95], [-5.27, 0.96, 42.79], [-0.97, 5.44, 42.79], [-2.63, 1.69, 41.84], [-6.93, 4.71, 41.84], [-7.96, 1.49, 41.45], [-3.65, 4.91, 41.45], [-5.32, 2.66, 40.59], [-1.02, 3.75, 40.58], [-1.27, 0.07, 40.43], [-5.57, 0.24, 40.43], [-7.46, 3.24, 39.56], [-3.16, 3.17, 39.56], [-3.42, 0.76, 39.38], [-7.72, 5.64, 39.38], [-0.79, 1.83, 38.52], [-5.08, 4.55, 38.52], [-6.07, 1.53, 38.08], [-1.79, 4.89, 38.07], [-3.44, 2.6, 37.22], [-7.75, 3.8, 37.22], [-8.01, 0.12, 37.04], [-3.71, 0.19, 37.04], [-5.59, 3.24, 36.18], [-1.29, 3.17, 36.18], [-1.56, 0.76, 36.0], [-5.86, 5.64, 36.0], [-7.53, 1.83, 35.15], [-3.22, 4.55, 35.15], [-4.21, 1.53, 34.7], [-8.53, 4.89, 34.7], [-1.58, 2.6, 33.84], [-5.89, 3.8, 33.84], [-6.15, 0.12, 33.66], [-1.84, 0.19, 33.67], [-3.73, 3.24, 32.8], [-8.04, 3.17, 32.8], [-8.3, 0.76, 32.63], [-3.99, 5.64, 32.63], [-5.67, 1.83, 31.77], [-1.35, 4.55, 31.77], [-2.35, 1.53, 31.33], [-6.67, 4.89, 31.32], [-8.3, 2.63, 30.47], [-4.02, 3.78, 30.47], [-4.22, 0.13, 30.28], [-8.55, 0.22, 30.29], [-1.85, 3.24, 29.4], [-6.17, 3.19, 29.42], [-6.37, 0.75, 29.21], [-2.08, 5.67, 29.33], [-3.87, 1.77, 28.28], [-8.28, 4.67, 28.39], [-0.37, 1.5, 28.05], [-4.44, 4.92, 28.01], [-6.44, 1.71, 25.51], [-2.03, 3.73, 27.1], [-2.19, 0.0, 26.98], [-6.47, 5.97, 26.95], [-8.6, 2.85, 25.92], [-4.26, 2.92, 25.96], [-4.3, 0.44, 25.65], [-0.02, 0.36, 25.65], [-2.14, 1.79, 25.54], [-6.41, 3.52, 27.11]], "relaxed_positions_A": [[-4.31, 5.62, 7.37], [-2.15, 4.4, 6.64], [-2.15, 3.06, 8.9], [-4.31, 1.53, 9.0], [-4.3, 6.07, 11.15], [-2.15, 4.55, 11.11], [-2.15, 3.04, 13.27], [-4.3, 1.52, 13.27], [-4.3, 0.0, 15.43], [-2.15, 4.56, 15.43], [-2.15, 3.04, 17.58], [-4.3, 1.52, 17.58], [-4.31, 0.0, 19.75], [-2.15, 4.58, 19.69], [-2.16, 3.03, 21.79], [-4.31, 1.53, 21.92], [-4.31, 0.03, 24.07], [-2.17, 4.57, 23.87], [-0.01, 5.62, 7.37], [-6.46, 4.4, 6.64], [-6.46, 3.06, 8.9], [-0.0, 1.53, 9.0], [-8.61, 6.07, 11.15], [-6.45, 4.55, 11.11], [-6.45, 3.04, 13.27], [0.0, 1.52, 13.27], [0.0, 0.0, 15.43], [-6.45, 4.56, 15.43], [-6.45, 3.04, 17.58], [0.0, 1.52, 17.58], [-0.0, 0.02, 19.76], [-6.46, 4.58, 19.69], [-6.46, 3.02, 21.79], [-8.61, 1.53, 21.94], [-8.61, 6.05, 24.06], [-6.44, 4.56, 23.89], [-1.07, 1.18, 44.56], [-5.38, 5.26, 44.57], [-7.27, 2.71, 44.0], [-2.96, 3.73, 44.0], [-3.11, 0.08, 43.79], [-7.42, 0.28, 43.79], [-0.85, 3.1, 42.96], [-5.15, 3.35, 42.96], [-5.24, 0.98, 42.8], [-0.94, 5.46, 42.79], [-2.6, 1.71, 41.85], [-6.9, 4.73, 41.85], [-7.93, 1.51, 41.46], [-3.63, 4.94, 41.46], [-5.3, 2.68, 40.6], [-0.99, 3.77, 40.59], [-1.24, 0.09, 40.44], [-5.54, 0.26, 40.44], [-7.43, 3.26, 39.56], [-3.13, 3.19, 39.56], [-3.39, 0.78, 39.39], [-7.69, 5.67, 39.39], [-0.76, 1.85, 38.53], [-5.05, 4.57, 38.53], [-6.05, 1.55, 38.09], [-1.76, 4.91, 38.08], [-3.42, 2.62, 37.23], [-7.73, 3.82, 37.23], [-7.99, 0.14, 37.05], [-3.68, 0.21, 37.05], [-5.57, 3.26, 36.19], [-1.27, 3.19, 36.19], [-1.53, 0.78, 36.01], [-5.83, 5.67, 36.01], [-7.5, 1.85, 35.15], [-3.19, 4.57, 35.16], [-4.18, 1.55, 34.71], [-8.5, 4.91, 34.71], [-1.55, 2.62, 33.85], [-5.86, 3.82, 33.85], [-6.12, 0.14, 33.67], [-1.82, 0.21, 33.67], [-3.7, 3.26, 32.81], [-8.01, 3.19, 32.81], [-8.27, 0.78, 32.64], [-3.96, 5.67, 32.64], [-5.64, 1.85, 31.78], [-1.33, 4.57, 31.78], [-2.32, 1.55, 31.33], [-6.64, 4.91, 31.33], [-8.3, 2.65, 30.47], [-4.02, 3.79, 30.47], [-4.22, 0.15, 30.31], [-8.54, 0.23, 30.31], [-1.84, 3.26, 29.41], [-6.17, 3.21, 29.43], [-6.36, 0.77, 29.23], [-2.07, 5.69, 29.35], [-3.87, 1.76, 28.28], [-8.28, 4.67, 28.4], [-0.34, 1.49, 28.04], [-4.46, 4.92, 28.02], [-6.45, 1.69, 25.5], [-2.03, 3.74, 27.09], [-2.2, 0.02, 27.01], [-6.5, 6.0, 26.99], [-8.6, 2.86, 25.94], [-4.26, 2.94, 26.0], [-4.31, 0.43, 25.66], [-0.02, 0.34, 25.66], [-2.15, 1.78, 25.52], [-6.42, 3.51, 27.09]], "largest_force_eV_per_A": 0.024}, "notes_on_the_results": {"warnings": ["The joined cell has rearranged, moving an atom of H in SrH₂ by 2.3 Å, and another search could end elsewhere."]}, "run_times": ["structure search with the learned potential PET-MAD and D3 (108 atoms): 166 s on 16 vCPUs (AMD EPYC).", "r²SCAN+rVV10 potentials and edges of a bulk crystal in our DFT code, 2 runs (2 to 12 atoms): 4 to 6 s each on 16 vCPUs (AMD EPYC, Intel Xeon).", "HSE06 band edges of a bulk crystal in our DFT code, 2 runs (2 to 12 atoms): 5 to 26 s each on 16 vCPUs (AMD EPYC, Intel Xeon).", "r²SCAN+rVV10 relaxation of a slab in our DFT code, 3 runs (36 to 108 atoms): 25 to 197 s each on 16 vCPUs (AMD EPYC).", "r²SCAN+rVV10 single point of a slab in our DFT code, 3 runs (36 to 108 atoms): 22 to 240 s each on 16 vCPUs (AMD EPYC, Intel Xeon)."]}